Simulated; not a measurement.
{"formula": "Sr5SiO4Br6", "space_group": "C2/c", "property": "Bader charges", "method": {"name": "r²SCAN, with Bader's analysis of the density", "program": "our DFT code", "known_error": "In our tests on over 100 crystals, our DFT code's and VASP's mean charges of an element differed by 0.01 e in the median, and by about 0.3 e at most, in perchlorates, where our DFT code's match a calculation with all the electrons."}, "notes": ["A Bader charge is not an oxidation state: in a salt it's usually smaller, and in an alloy it also counts how the atoms share the space.", "Our own script averages the atoms' charges, and gives any maximum of the density on a bond between two like atoms of a non-metal or metalloid to those atoms.", "The remaining notes are on the crystal's structure and ground state.", "The gap in r²SCAN is typically 20 to 30% too narrow, by our tests."], "structure": {"cell": {"a": 9.433, "b": 14.635, "c": 11.501, "beta": 104.13}, "sites": [["Sr", "4e", 0, 0.7092, 0.25], ["Sr", "8f", 0.0595, 0.1195, 0.487], ["Sr", "8f", 0.168, 0.4198, 0.1342], ["Si", "4e", 0, 0.9226, 0.25], ["O", "8f", 0.0778, 0.0211, 0.8716], ["O", "8f", 0.1216, 0.1452, 0.7138], ["Br", "4c", 0.25, 0.25, 0], ["Br", "4e", 0, 0.2481, 0.25], ["Br", "8f", 0.1274, 0.3526, 0.5466], ["Br", "8f", 0.1882, 0.4659, 0.8584]], "relaxed_in": "r²SCAN", "starting_structure": "a guess, made by putting other elements into another crystal's structure, and relaxing or resizing it with learned potentials"}, "values": {"mean_charges_e": {"Sr": 1.63, "Si": 3.28, "O": -1.63, "Br": -0.81}, "mean_basin_volumes_Å3": {"Sr": 18.7, "Si": 2.9, "O": 17.1, "Br": 36.7}}, "ground_state": {"method": "r²SCAN", "program": "our DFT code", "energy_above_hull_meV_per_atom": 0, "magnetic_order": "none"}, "run_times": {"this_property": ["Our DFT code, r²SCAN single point with Bader charges (32 atoms, 63 k-points): 34 s on 16 vCPUs (Intel Xeon)."]}}